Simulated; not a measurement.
{"material": "Fd-3m La₂Zr₂O₇(110) on F-43m BeSe(110)", "family": "junctions of semiconductors and insulators", "design": {"substrate": "BeSe", "film": "La2Zr2O7", "fit": 1}, "method": "One abrupt interface between two stoichiometric slabs in vacuum, at 0 K, with the film strained to the substrate. Indices are on the axes of each space group's standard setting. Each crystal was relaxed beforehand in r²SCAN+rVV10 in VASP. The learned potential PET-MAD ranked its faces and endings, and with D3 chose the arrangement, and but for magnetic metals and some other magnets set the film's thinning and inner displacements and each slab's far face, which DFT holds as they are. r²SCAN+rVV10 in our DFT code (PAW, 480 eV, dipole correction) relaxed up to 6 Å on each side of the interface, and the same atoms of each slab alone, for up to three pairs of endings. The values are those of the pair with the highest work of separation less the cost of its two cuts, which is the potential's less what the bare slabs gain in DFT. Band edges are those of the unstrained bulk crystals in HSE06, plus any spin–orbit shift from r²SCAN in VASP, lined up by the atoms' potentials in each slab's middle, and followed to the interface along any field there.", "check_against_measurements": {"summary": "The valence offsets were compared with published measurements on 103 pairs, whatever face was measured, and the conduction offsets on 40, many of them derived from measured gaps. They were 0.91 and 0.93 eV off (root mean square). Half of the valence offsets were within 0.38 eV, but 19 missed by over 1 eV, and the worst by 3.9 eV. Sorted afterwards, those with a face that is said to be made neutral by a partly filled plane, or with a warning of a field, did no better than predicting no change, and those with a gap of over 6 eV were about 1.2 eV off. The work and the dipole are unchecked. About a fifth of the library was added after this comparison: most of its magnets, ordered alloys and semimetals, every crystal of over 24 atoms, and those with Pr, Nd or a noble gas.", "properties": {"valence offset": {"bar": "missed, with a mean error in a change of 0.92 eV, against a bar of 0.35 and 1.76 for predicting no change", "least_change_taken_as_resolved": "0.95 eV"}, "conduction offset": {"bar": "missed, with a mean error in a change of 0.70 eV, against a bar of 0.35 and 1.42 for predicting no change", "least_change_taken_as_resolved": "0.95 eV"}}}, "known_limit": "Our DFT code often warns that a k-mesh, which is shifted off Γ, lacks the crystal's symmetry. For 107 bulk crystals with that warning, the HSE06 gaps were within 0.1 eV of VASP's. Its effect on the slabs is untested.", "warnings": ["Nothing tests how far the two crystals would react in time, or whether this interface could be grown. Other faces, endings or oxygen contents can give very different values."], "caution": "Some of these results are doubtful; see the notes after them.", "substrate": {"formula": "BeSe", "space_group": "F-43m", "lattice_lengths_A": [5.156, 5.156, 5.156], "face": "(110)", "cells_in_the_ending": 1, "outer_planes_before_relaxing": "BeSe, BeSe at 1.8 Å", "on_the_relaxed_bare_face": "each element's outermost atom lies at a depth of 0.0 Å for Se and 0.5 Å for Be", "hse06_gap_eV": 3.34, "r2scan_rvv10_gap_without_spin_orbit_coupling_eV": 3.06, "spin_orbit_coupling_included": true, "bare_ionisation_energy_eV": 6.39, "bare_electron_affinity_eV": 3.06}, "film": {"formula": "La2Zr2O7", "space_group": "Fd-3m", "lattice_lengths_A": [10.784, 10.784, 10.784], "face": "(110)", "cells_in_the_ending": 1, "outer_planes_before_relaxing": "O₂, LaZr at 0.3 Å, O₂ at 0.7 Å, La₂Zr₂O₆ at 2.2 Å (the cut goes through a plane of O₄, and leaves it partly filled, with O₂)", "on_the_relaxed_bare_face": "each element's outermost atom lies at a depth of 0.0 Å for O, 0.2 Å for La and 0.4 Å for Zr", "note": "The lattice lengths are the unstrained crystal's, and the bare levels the strained film's.", "hse06_gap_eV": 5.55, "r2scan_rvv10_gap_without_spin_orbit_coupling_eV": 4.49, "spin_orbit_coupling_included": true, "bare_ionisation_energy_eV": 6.52, "bare_electron_affinity_eV": 0.98}, "fit": "1 cell of La₂Zr₂O₇(110) on 4 of BeSe(110), with [1-10] along [1-10], in 75.2 Å² and 190 atoms; the film is strained by −4.4% and −4.4% in the plane and +3.8% along its normal", "values": {"valence_offset_eV": -1.89, "conduction_offset_eV": 0.32, "work_of_separation_J_per_m2": 1.06, "shortest_distance_across_A": 1.54, "interface_dipole_eV": -1.75, "alignment": "straddling (type I), with the lower conduction edge in BeSe and the higher valence edge in BeSe"}, "standard_errors": {}, "definitions": {"valence_offset_eV": "The film's valence edge less the substrate's.", "conduction_offset_eV": "The film's conduction edge less the substrate's.", "work_of_separation_J_per_m2": "The energy to part the interface into two relaxed slabs, with the film still strained.", "shortest_distance_across_A": "The shortest distance between an atom of the substrate and one of the film.", "interface_dipole_eV": "How far joining raises the film's levels against the substrate's, from where a common vacuum level puts them."}, "search": ["the learned potential PET-MAD, with D3's dispersion, relaxed 32 placings, and has a work of separation of 1.09 J/m² for this one", "BeSe ends, before relaxing and in one cell of its face, in BeSe, BeSe at 1.8 Å", "La₂Zr₂O₇ ends, before relaxing and in one cell of its face, in O₂, LaZr at 0.3 Å, O₂ at 0.7 Å, La₂Zr₂O₆ at 2.2 Å (the cut goes through a plane of O₄, and leaves it partly filled, with O₂)"], "other_endings": [], "bonding": "shortest distance across 1.54 Å (O–Be, the film's atom first); contacts within 1.17 times their covalent radii and 0.7 Å of both atoms' shortest: O–Be 2.7 per nm² at 1.54–1.55 Å, La–Se 4.0 per nm² at 2.99–3.64 Å, Zr–Se 1.3 per nm² at 3.08 Å", "structure": {"cell_A": [[7.291, 0.0, 0.0], [0.0, 10.311, 0.0], [0.0, 0.0, 51.84]], "symbols": "Be Se Be Se Be Se Be Se Be Se Be Se Be Se Be Se Be Se Be Se Be Se Be Se Be Se Be Se Be Se Be Se Be Se Be Se Be Se Be Se Be Se Be Se Be Se Be Se Be Se Be Se Be Se Be Se Be Se Be Se Be Se Be Se Be Se Be Se Be Se Be Se Be Se Be Se Be Se Be Se O O La Zr O O La La Zr Zr O O O O O O O O O O La La Zr Zr O O O O La La Zr Zr O O O O O O O O O O La La Zr Zr O O O O La La Zr Zr O O O O O O O O O O La La Zr Zr O O O O La La Zr Zr O O O O O O O O O O La La Zr Zr O O O O La La Zr Zr O O O O O O O O La Zr O O", "substrate_atoms": 80, "positions_from_the_learned_potential_A": [[1.82, 2.21, 7.26], [0.0, 1.21, 6.71], [0.0, 0.01, 8.59], [1.82, 3.87, 8.65], [1.82, 2.57, 10.48], [0.0, 1.28, 10.46], [0.0, 0.0, 12.28], [1.82, 3.87, 12.28], [1.82, 2.58, 14.1], [0.0, 1.29, 14.1], [0.0, 0.0, 15.92], [1.82, 3.87, 15.92], [1.82, 2.58, 17.75], [0.0, 1.29, 17.75], [7.29, 0.02, 19.58], [1.83, 3.85, 19.56], [1.84, 2.52, 21.36], [0.01, 1.24, 21.45], [0.15, 10.11, 23.27], [1.82, 3.88, 23.2], [1.82, 7.36, 7.26], [0.0, 6.36, 6.71], [0.0, 5.17, 8.59], [1.82, 9.03, 8.65], [1.82, 7.73, 10.48], [0.0, 6.44, 10.46], [0.0, 5.16, 12.28], [1.82, 9.02, 12.28], [1.82, 7.73, 14.1], [0.0, 6.44, 14.1], [0.0, 5.16, 15.92], [1.82, 9.02, 15.92], [1.82, 7.73, 17.75], [0.0, 6.44, 17.75], [7.28, 5.12, 19.5], [1.83, 9.06, 19.56], [1.81, 7.74, 21.34], [7.27, 6.5, 21.25], [0.05, 4.93, 22.64], [1.77, 8.61, 23.31], [5.47, 2.21, 7.26], [3.65, 1.21, 6.71], [3.65, 0.01, 8.59], [5.47, 3.87, 8.65], [5.47, 2.57, 10.48], [3.65, 1.28, 10.46], [3.65, 0.0, 12.28], [5.47, 3.87, 12.28], [5.47, 2.58, 14.1], [3.65, 1.29, 14.1], [3.65, 0.0, 15.92], [5.47, 3.87, 15.92], [5.47, 2.58, 17.75], [3.65, 1.29, 17.75], [3.65, 0.04, 19.61], [5.46, 3.83, 19.56], [5.45, 2.52, 21.37], [3.64, 1.22, 21.53], [3.48, 9.94, 23.53], [5.47, 4.04, 23.12], [5.47, 7.36, 7.26], [3.65, 6.36, 6.71], [3.65, 5.17, 8.59], [5.47, 9.03, 8.65], [5.47, 7.73, 10.48], [3.65, 6.44, 10.46], [3.65, 5.16, 12.28], [5.47, 9.02, 12.28], [5.47, 7.73, 14.1], [3.65, 6.44, 14.1], [3.65, 5.16, 15.92], [5.47, 9.02, 15.92], [5.47, 7.73, 17.75], [3.65, 6.44, 17.75], [3.65, 5.13, 19.51], [5.47, 9.05, 19.59], [5.47, 7.81, 21.45], [3.65, 6.51, 21.27], [3.59, 4.93, 22.64], [5.48, 8.88, 23.41], [0.16, 0.39, 45.13], [3.52, 0.39, 45.13], [5.48, 1.91, 44.96], [1.84, 1.5, 44.75], [3.28, 3.01, 44.5], [0.39, 3.01, 44.5], [3.71, 9.4, 43.07], [7.25, 9.39, 43.09], [3.58, 4.3, 42.94], [0.1, 4.29, 42.94], [5.48, 0.8, 43.04], [1.83, 8.22, 42.94], [1.84, 5.28, 43.12], [5.48, 4.34, 43.56], [1.84, 0.85, 42.9], [5.48, 7.83, 42.95], [3.44, 2.98, 41.43], [3.9, 5.55, 41.29], [7.06, 5.56, 41.29], [0.23, 2.98, 41.43], [1.84, 6.95, 41.05], [5.48, 1.56, 40.89], [1.84, 1.71, 40.97], [5.48, 6.89, 41.1], [0.32, 0.42, 40.63], [6.98, 8.2, 40.63], [3.98, 8.2, 40.63], [3.35, 0.42, 40.63], [0.01, 4.3, 39.02], [3.66, 4.3, 39.02], [0.01, 9.45, 39.02], [3.66, 9.45, 39.02], [1.84, 5.65, 39.02], [5.48, 2.95, 39.02], [5.48, 0.04, 39.02], [1.84, 8.56, 39.02], [5.48, 6.08, 39.02], [1.84, 2.52, 39.02], [7.01, 8.19, 37.37], [0.31, 0.4, 37.37], [3.37, 0.4, 37.37], [3.95, 8.2, 37.36], [5.48, 1.72, 37.04], [1.84, 6.88, 37.04], [5.48, 6.88, 37.04], [1.84, 1.72, 37.04], [3.95, 5.56, 36.71], [3.37, 3.04, 36.72], [0.31, 3.04, 36.71], [7.01, 5.56, 36.71], [3.66, 9.46, 35.06], [0.01, 9.45, 35.06], [3.66, 4.3, 35.06], [0.01, 4.3, 35.06], [5.48, 0.49, 35.06], [1.84, 8.1, 35.06], [1.84, 5.19, 35.06], [5.48, 3.4, 35.06], [1.84, 0.93, 35.06], [5.48, 7.67, 35.06], [3.37, 3.04, 33.41], [3.96, 5.56, 33.41], [7.01, 5.56, 33.41], [0.3, 3.04, 33.41], [1.84, 6.88, 33.08], [5.48, 1.72, 33.08], [1.84, 1.72, 33.08], [5.48, 6.88, 33.08], [0.31, 0.4, 32.76], [7.01, 8.19, 32.76], [3.95, 8.19, 32.76], [3.37, 0.4, 32.75], [0.01, 4.3, 31.1], [3.66, 4.3, 31.1], [0.01, 9.45, 31.1], [3.66, 9.45, 31.1], [1.84, 5.65, 31.1], [5.48, 2.95, 31.1], [5.48, 0.04, 31.1], [1.84, 8.56, 31.11], [5.48, 6.08, 31.1], [1.84, 2.52, 31.1], [6.91, 8.2, 29.56], [0.4, 0.52, 29.65], [3.38, 0.42, 29.43], [3.96, 8.23, 29.46], [5.58, 1.49, 29.16], [1.77, 7.02, 29.14], [5.46, 6.89, 29.02], [1.87, 1.73, 29.13], [3.8, 5.61, 28.94], [3.53, 3.01, 28.74], [0.23, 3.02, 28.72], [7.1, 5.6, 28.92], [3.65, 9.41, 27.18], [7.18, 9.02, 26.3], [3.62, 4.4, 27.28], [0.04, 4.39, 27.25], [5.61, 0.5, 26.96], [1.73, 8.24, 27.17], [1.82, 5.26, 26.97], [5.47, 4.82, 26.72], [1.78, 0.89, 27.16], [5.42, 7.81, 27.15], [3.45, 2.92, 25.87], [0.16, 2.92, 25.86], [5.45, 1.78, 25.03], [1.81, 1.79, 25.42], [0.28, 0.58, 24.6], [3.36, 0.46, 24.81]], "relaxed_positions_A": [[1.82, 2.21, 7.26], [0.0, 1.21, 6.71], [0.0, 0.01, 8.59], [1.82, 3.87, 8.65], [1.82, 2.57, 10.48], [0.0, 1.28, 10.46], [0.0, 0.0, 12.28], [1.82, 3.87, 12.28], [1.82, 2.58, 14.1], [0.0, 1.29, 14.1], [0.0, 0.0, 15.92], [1.82, 3.87, 15.92], [1.82, 2.58, 17.75], [0.0, 1.29, 17.75], [7.29, 0.01, 19.59], [1.83, 3.84, 19.56], [1.84, 2.5, 21.37], [0.0, 1.24, 21.46], [0.08, 10.15, 23.35], [1.83, 3.85, 23.22], [1.82, 7.36, 7.26], [0.0, 6.36, 6.71], [0.0, 5.17, 8.59], [1.82, 9.03, 8.65], [1.82, 7.73, 10.48], [0.0, 6.44, 10.46], [0.0, 5.16, 12.28], [1.82, 9.02, 12.28], [1.82, 7.73, 14.1], [0.0, 6.44, 14.1], [0.0, 5.16, 15.92], [1.82, 9.02, 15.92], [1.82, 7.73, 17.75], [0.0, 6.44, 17.75], [7.29, 5.13, 19.51], [1.83, 9.04, 19.57], [1.82, 7.77, 21.4], [7.3, 6.49, 21.28], [0.06, 4.91, 22.67], [1.78, 8.7, 23.35], [5.47, 2.21, 7.26], [3.65, 1.21, 6.71], [3.65, 0.01, 8.59], [5.47, 3.87, 8.65], [5.47, 2.57, 10.48], [3.65, 1.28, 10.46], [3.65, 0.0, 12.28], [5.47, 3.87, 12.28], [5.47, 2.58, 14.1], [3.65, 1.29, 14.1], [3.65, 0.0, 15.92], [5.47, 3.87, 15.92], [5.47, 2.58, 17.75], [3.65, 1.29, 17.75], [3.65, 0.03, 19.62], [5.47, 3.84, 19.55], [5.45, 2.49, 21.35], [3.65, 1.22, 21.52], [3.56, 9.98, 23.61], [5.47, 4.0, 23.09], [5.47, 7.36, 7.26], [3.65, 6.36, 6.71], [3.65, 5.17, 8.59], [5.47, 9.03, 8.65], [5.47, 7.73, 10.48], [3.65, 6.44, 10.46], [3.65, 5.16, 12.28], [5.47, 9.02, 12.28], [5.47, 7.73, 14.1], [3.65, 6.44, 14.1], [3.65, 5.16, 15.92], [5.47, 9.02, 15.92], [5.47, 7.73, 17.75], [3.65, 6.44, 17.75], [3.65, 5.14, 19.52], [5.47, 9.03, 19.6], [5.47, 7.79, 21.48], [3.64, 6.5, 21.29], [3.6, 4.92, 22.68], [5.49, 8.84, 23.43], [0.14, 0.43, 45.26], [3.51, 0.42, 45.26], [5.47, 1.94, 45.09], [1.83, 1.54, 44.88], [3.27, 3.05, 44.63], [0.38, 3.05, 44.63], [3.69, 9.43, 43.2], [7.24, 9.43, 43.21], [3.57, 4.33, 43.07], [0.09, 4.33, 43.07], [5.47, 0.83, 43.17], [1.82, 8.25, 43.07], [1.83, 5.31, 43.25], [5.47, 4.37, 43.69], [1.83, 0.89, 43.03], [5.47, 7.86, 43.08], [3.43, 3.02, 41.56], [3.89, 5.59, 41.42], [7.05, 5.59, 41.42], [0.22, 3.02, 41.56], [1.82, 6.98, 41.17], [5.47, 1.6, 41.02], [1.83, 1.74, 41.09], [5.47, 6.92, 41.22], [0.31, 0.46, 40.75], [6.97, 8.23, 40.75], [3.97, 8.23, 40.75], [3.34, 0.46, 40.75], [0.0, 4.33, 39.15], [3.65, 4.33, 39.15], [0.0, 9.49, 39.15], [3.65, 9.48, 39.15], [1.83, 5.68, 39.15], [5.47, 2.98, 39.15], [5.47, 0.07, 39.14], [1.83, 8.59, 39.15], [5.47, 6.12, 39.15], [1.82, 2.55, 39.15], [7.0, 8.22, 37.49], [0.3, 0.43, 37.5], [3.36, 0.44, 37.5], [3.94, 8.23, 37.49], [5.47, 1.75, 37.17], [1.83, 6.91, 37.17], [5.47, 6.91, 37.16], [1.83, 1.75, 37.17], [3.94, 5.59, 36.84], [3.36, 3.07, 36.84], [0.29, 3.07, 36.84], [7.0, 5.59, 36.84], [3.65, 9.49, 35.19], [0.0, 9.49, 35.19], [3.65, 4.33, 35.19], [0.0, 4.33, 35.19], [5.47, 0.53, 35.19], [1.83, 8.14, 35.19], [1.83, 5.22, 35.18], [5.47, 3.44, 35.19], [1.83, 0.96, 35.19], [5.47, 7.71, 35.19], [3.36, 3.07, 33.54], [3.94, 5.59, 33.54], [7.0, 5.59, 33.54], [0.29, 3.07, 33.53], [1.83, 6.91, 33.21], [5.47, 1.75, 33.21], [1.82, 1.75, 33.21], [5.47, 6.91, 33.21], [0.29, 0.43, 32.88], [7.0, 8.23, 32.88], [3.94, 8.23, 32.88], [3.36, 0.44, 32.88], [0.0, 4.33, 31.23], [3.65, 4.33, 31.23], [0.0, 9.49, 31.23], [3.65, 9.48, 31.23], [1.83, 5.68, 31.23], [5.47, 2.98, 31.23], [5.47, 0.07, 31.23], [1.83, 8.59, 31.23], [5.47, 6.12, 31.23], [1.82, 2.55, 31.23], [6.92, 8.24, 29.67], [0.38, 0.54, 29.77], [3.37, 0.44, 29.54], [3.93, 8.26, 29.56], [5.56, 1.54, 29.31], [1.76, 7.05, 29.24], [5.46, 6.95, 29.19], [1.85, 1.74, 29.24], [3.83, 5.64, 29.02], [3.49, 3.04, 28.84], [0.23, 3.05, 28.83], [7.05, 5.62, 29.0], [3.64, 9.43, 27.27], [7.16, 9.08, 26.42], [3.58, 4.43, 27.39], [0.06, 4.41, 27.37], [5.6, 0.54, 27.13], [1.72, 8.28, 27.27], [1.81, 5.34, 27.11], [5.46, 4.47, 26.73], [1.78, 0.87, 27.24], [5.42, 7.78, 27.27], [3.34, 2.99, 25.96], [0.29, 2.98, 25.95], [5.46, 2.03, 25.34], [1.82, 1.74, 25.47], [0.19, 0.64, 24.67], [3.46, 0.51, 24.89]], "largest_force_eV_per_A": 0.058}, "notes_on_the_results": {"warnings": ["In the slab of La₂Zr₂O₇, the elements' potentials have shifted from the bulk's by amounts that differ by 0.47 eV, and their mean places its edges.", "La₂Zr₂O₇'s bare levels, and so the dipole, are those of its partly filled plane, and may be far from a real surface's. So may the line-up, where the crystals hardly bond."]}, "run_times": ["structure search with the learned potential PET-MAD and D3 (190 atoms): 660 s on 16 vCPUs (AMD EPYC).", "r²SCAN+rVV10 potentials and edges of a bulk crystal in our DFT code, 2 runs (2 to 22 atoms): 5 to 9 s each on 16 vCPUs (AMD EPYC, Intel Xeon).", "HSE06 band edges of a bulk crystal in our DFT code (2 atoms): 9 s on 16 vCPUs (AMD EPYC).", "HSE06 band edges of a bulk crystal in our DFT code (22 atoms): 13 s on 60 vCPUs (AMD EPYC).", "r²SCAN+rVV10 relaxation of a slab in our DFT code, 3 runs (80 to 190 atoms): 70 to 754 s each on 16 vCPUs (Intel Xeon).", "r²SCAN+rVV10 single point of a slab in our DFT code, 3 runs (80 to 190 atoms): 47 to 364 s each on 16 vCPUs (AMD EPYC, Intel Xeon)."]}